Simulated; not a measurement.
{"property": "structure and energy of a dislocation's core", "host": "ZnO", "host_structure": "wurtzite", "dislocation": "basal 30° Shockley partial", "burgers_vector": "1/3⟨1-100⟩, 1.87 Å long", "line": "⟨11-20⟩", "glide_plane": "(0001)", "form": "another bonding, which relaxed from the start 'shuffle set, without the glide set's core column', split or spread over 6 Å", "series": "The basal 30° Shockley partial by host and by form, and the dislocations of ZnO.", "cell": "A periodic cell of 284 atoms, 6.5 Å long along the line, has two straight dislocations of opposite sign, joined by a ribbon of I2 stacking fault. Each lies 12 Å from the nearest other, and the cell was strained to cancel its mean stress, except along the line. The two cores are chemically unlike, and can carry opposite charges, which shifts each one's electrostatic potential.", "method": "Plane-wave PAW DFT, at 0 K, with no vibrations or spin–orbit coupling. Every run has a cutoff of 330 eV (the middle of its fade, and below the program's default for many elements) and Gaussian smearing of 0.01 eV. r²SCAN relaxed the structures, at its own lattice. The values in HSE06 and a dielectric-dependent r²SCAN hybrid (23.0% exact exchange, which is 1/ε∞ in r²SCAN) are single points on those. Each supercell's energy follows the DFT code's search for lower electronic states, magnetic ones included. Forces are under 0.005 eV/Å on a 1×1×2 k-mesh that is shifted by a quarter step. The final energies and bands are on Γ-centred meshes, of 1×1×6 in r²SCAN, and 1×1×4 in HSE06 and the dielectric-dependent r²SCAN hybrid.", "search": "Classical potentials, fitted to other crystals of this sort or to this one, relaxed 718 starts from elasticity, some after heating. DFT relaxed 3 of their low or well-known forms. The learned potential PET-MAD then relaxed 320 random leaps from the lowest, and DFT relaxed 2 of its other forms. Any that then split widely, glided or reacted with its partner is left out, though it may be lower. Only neutral, stoichiometric cells of this period were tried.", "definition": "Energies are for each Å of one dislocation, as the mean of the two. The excess is over the same atoms in the perfect crystal, and depends on this cell. The core's energy is that less the array's anisotropic elastic energy and the fault's, such that a lone dipole of width d along x has 2 E_core + 2 K ln(d/b) + γd. So it depends on the choice of b as the core's radius. The excess volume is the cell's over the crystal's for the same atoms, at the crystal's length along the line. Forms are compared by the core's energy, with r²SCAN's elastic and fault energies in every method.", "known_errors": "This kind of calculation missed its check against measurements. Only 4 of 11 HSE06 level depths were within a factor of 1.5 (median error 61%), and those of partials in CdTe, ZnSe and GaN, which charge each other in these cells, were 680–850% too deep. r²SCAN matched 9 of 11 imaged forms, no better than guessing, missing AlN's edge and GaN's mixed core. Two spacings in CdTe were 1% and 11% too wide. Energies and bond lengths are unchecked. For the lowest forms of 12 partials and Lomer dislocations, a cell with 1.8 times the atoms changed the core's energy by 0.005 eV/Å (2%) on average, and the array's HSE06 gap by 0.05 eV (5%). Split and metallic cores can change several times as much. In 19 random cases, twice as many leaps from another seed found a lower form twice, by up to 0.015 eV/Å (4%), and once missed the first search's, by 0.07 eV/Å (12%). In 58 tests of r²SCAN, PBEsol and RPBE on small cells, these settings gave forces within 0.5% of those at 600 eV with the default cores.", "doubts": ["Some of these results are doubtful; see the notes after them."], "excess_energy_eV_per_ang": {"r²SCAN": 0.885, "HSE06": 0.899, "dielectric-dependent r²SCAN hybrid": 0.962}, "agreement": "They span 0.077 eV/Å, or 8% of their mean size.", "in_r²SCAN": {"core_energy_eV_per_ang": 0.713, "elastic_energy_eV_per_ang": 0.14, "prefactor_K_eV_per_ang": 0.082, "fault_energy_mJ_per_m2": 68, "excess_volume_ang3_per_ang": 4.0, "crystal": {"lattice_ang": {"a": 3.235, "c": 5.211}, "stiffness_GPa": {"C11": 211, "C12": 129, "C13": 113, "C33": 221, "C44": 38}}}, "forms": {"energy_over_r²SCAN's_lowest_form_eV_per_ang": {"glide set, unreconstructed": {"r²SCAN": 0.0, "HSE06": 0.0, "dielectric-dependent r²SCAN hybrid": 0.0}, "another bonding, which relaxed from the start 'shuffle set, without the glide set's core column', split or spread over 6 Å": {"r²SCAN": 0.485, "HSE06": 0.475, "dielectric-dependent r²SCAN hybrid": 0.506}}, "agreement": "No method puts another form more than 0.005 eV/Å below r²SCAN's lowest.", "starts_that_gave_no_form_of_their_own": {"glide set, with its core atoms paired along the line": "It became like the form: glide set, unreconstructed."}}, "Kohn_Sham_levels": {"about": "In eV above the perfect crystal's valence edge, as the potential at the atoms farthest from the cores places it, and at the mesh's k-points. They include the shifts from the array's strain and its fault. Where has_gap is false, bands overlap or are partly filled. bands has up to four filled and four empty ones that reach into the gap (in a magnetic cell each is one spin's), each as its lowest and highest level, its filling, and at its end nearest mid-gap its shares within 2.3 bonds of the O core and the Zn core (where an even spread gives 0.11).", "r²SCAN": {"crystal's_gap": 1.26, "highest_filled_level": 0.96, "lowest_empty_level": 0.95, "has_gap": false}, "HSE06": {"crystal's_gap": 2.54, "highest_filled_level": 1.23, "lowest_empty_level": 2.02, "has_gap": true, "bands": [[0.86, 1.01, 1.0, 0.72, 0.0], [0.86, 1.01, 1.0, 0.92, 0.0], [1.0, 1.18, 1.0, 0.89, 0.0], [1.0, 1.23, 1.0, 0.9, 0.0], [2.02, 3.35, 0.0, 0.01, 0.51]]}, "dielectric-dependent r²SCAN hybrid": {"crystal's_gap": 3.36, "highest_filled_level": 1.29, "lowest_empty_level": 2.75, "has_gap": true}}, "structure_in_r²SCAN": {"about": "z is along the line, and y normal to (0001). The atoms nearest to a core are given as element, x, y and z in Å from its middle, and Löwdin charge in e (less the cell's mean). Atoms count as bonded within 1.2 times the crystal's bond, and like ones that share no unlike neighbour within 1.22 times their covalent radii's sum and 1.4 bonds (1.5 if both lack a neighbour). A core is named after the element of most of its oddly bonded atoms.", "cell_ang": [[17.29, -15.6, 0.43], [16.46, 15.6, -0.89], [0.0, 0.0, 6.47]], "O core": {"period_ang": 3.24, "in_6.47_ang_of_line": {"rings_of_3_4_5_or_7_atoms": {"4": 6}, "atoms_without_their_four_usual_neighbours": {"O bonded to 3 Zn": 4, "Zn bonded to 5 O": 2}}, "shortest_and_longest_bonds_ang": {"Zn–O": [1.88, 2.29]}, "least_and_greatest_bond_angle_deg": [84, 179], "least_and_greatest_Voronoi_volume_percent_over_the_crystal's": [-6.0, 35.7], "electron's_potential_energy_around_it_over_the_far_atoms'_eV": 0.61, "atoms": ["O -0.16 1.30 6.19 -1.36", "O -0.16 1.30 2.96 -1.36", "Zn 0.82 1.29 1.35 1.37", "Zn 0.82 1.29 4.59 1.37", "Zn -2.03 1.27 0.02 1.37", "Zn -2.03 1.27 3.25 1.37", "O 1.59 -1.97 2.44 -1.35", "O 1.59 -1.97 5.67 -1.35", "Zn 2.31 -1.33 0.82 1.37", "Zn 2.31 -1.33 4.05 1.37", "O 2.65 0.65 4.33 -1.35", "O 2.65 0.65 1.09 -1.35", "O -2.00 -1.96 3.44 -1.36", "O -2.00 -1.96 0.21 -1.36", "Zn -2.71 -1.31 5.06 1.37", "Zn -2.71 -1.31 1.82 1.37", "O -2.97 0.69 4.86 -1.35", "O -2.97 0.69 1.62 -1.35", "O 0.91 3.45 4.59 -1.37", "O 0.91 3.45 1.35 -1.37", "Zn -0.17 3.59 2.97 1.36", "Zn -0.17 3.59 6.20 1.36"]}, "Zn core": {"period_ang": 3.24, "in_6.47_ang_of_line": {"rings_of_3_4_5_or_7_atoms": {"4": 6}, "atoms_without_their_four_usual_neighbours": {"O bonded to 5 Zn": 2, "Zn bonded to 3 O": 4}}, "shortest_and_longest_bonds_ang": {"Zn–O": [1.89, 2.33]}, "least_and_greatest_bond_angle_deg": [83, 180], "least_and_greatest_Voronoi_volume_percent_over_the_crystal's": [-4.8, 40.5], "electron's_potential_energy_around_it_over_the_far_atoms'_eV": -0.78, "atoms": ["Zn 0.08 -1.13 3.51 1.34", "Zn 0.08 -1.13 0.27 1.34", "O -0.92 -1.08 5.11 -1.36", "O -0.92 -1.08 1.88 -1.36", "O 1.95 -1.10 3.22 -1.36", "O 1.95 -1.10 6.45 -1.36", "Zn -2.75 -0.43 5.36 1.37", "Zn -2.75 -0.43 2.13 1.37", "Zn 2.86 -0.49 4.83 1.37", "Zn 2.86 -0.49 1.60 1.37", "O -2.52 1.57 5.61 -1.34", "O -2.52 1.57 2.37 -1.34", "O 2.65 1.54 4.68 -1.35", "O 2.65 1.54 1.44 -1.35", "Zn -1.95 2.38 0.74 1.32", "Zn -1.95 2.38 3.98 1.32", "Zn 2.11 2.36 6.30 1.32", "Zn 2.11 2.36 3.06 1.32", "Zn -1.01 -3.24 5.14 1.34", "Zn -1.01 -3.24 1.91 1.34", "O 0.08 -3.45 0.29 -1.36", "O 0.08 -3.45 3.53 -1.36"]}}, "notes_on_the_results": {"doubts": ["In r²SCAN this cell has little or no gap, so its energy and structure may depend on the few k-points along the line, and a hybrid's gap or moments there can be false.", "A core is split or spread over 6 Å, so its parts lie nearer to the other dislocation than its middle does, and its energy depends on this cell more than a compact one's."]}, "run_times": ["r²SCAN relaxations of a clean dipole's atoms and cell, in the DFT code, 4 runs (284 to 288 atoms): 479 to 686 s each on 16 vCPUs (AMD EPYC).", "r²SCAN single point of a clean dipole, with a search for lower electronic states, in the DFT code (284 atoms): 640 s on 16 vCPUs (AMD EPYC).", "HSE06 single point of a clean dipole, with a search for lower electronic states, in the DFT code (284 atoms): 39 s on one H200.", "dielectric-dependent r²SCAN hybrid single point of a clean dipole, with a search for lower electronic states, in the DFT code (284 atoms): 45 s on one H100.", "r²SCAN relaxations of the stacking fault alone, in the DFT code (12 atoms): 40 s on 8 vCPUs (AMD EPYC).", "a search for other forms of the cores, with the learned potential PET-MAD, 2 runs (284 to 288 atoms): 711 to 742 s each on 16 vCPUs (AMD EPYC).", "r²SCAN single point of the perfect supercell, with a search for lower electronic states, in the DFT code (288 atoms): 206 s on 16 vCPUs (AMD EPYC).", "HSE06 single point of the perfect supercell, with a search for lower electronic states, in the DFT code (288 atoms): 29 s on one H200.", "dielectric-dependent r²SCAN hybrid single point of the perfect supercell, with a search for lower electronic states, in the DFT code (288 atoms): 43 s on one H200."]}